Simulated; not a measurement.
{"material": "Pm-3m ScPt(110) on C2/c Ta₂O₅(110)", "family": "metals on semiconductors and insulators", "design": {"substrate": "Ta2O5", "film": "ScPt", "fit": 1}, "method": "One abrupt interface between two stoichiometric slabs in vacuum, at 0 K, with the film strained to the substrate. Indices are on the axes of each space group's standard setting. Each crystal was relaxed beforehand in r²SCAN+rVV10 in VASP. The learned potential PET-MAD ranked its faces and endings, and with D3 chose the arrangement, and but for magnetic metals and some other magnets set the film's thinning and inner displacements and each slab's far face, which DFT holds as they are. r²SCAN+rVV10 in our DFT code (PAW, 480 eV, dipole correction) relaxed up to 6 Å on each side of the interface, and the same atoms of each slab alone, for up to three pairs of endings. The values are those of the pair with the highest work of separation less the cost of its two cuts, which is the potential's less what the bare slabs gain in DFT. Band edges are those of the unstrained bulk crystals in HSE06, plus any spin–orbit shift from r²SCAN in VASP, lined up by the atoms' potentials in each slab's middle, and followed to the interface along any field there.", "check_against_measurements": {"summary": "The barriers were compared with published measurements on 249 pairs, whatever face was measured and with a pair's two barriers related by its measured gap, and were 0.45 eV off for electrons and 0.53 for holes (root mean square), with the largest misses on wide gaps. Their differences between two substrates under one metal beat predicting none, though for electrons only narrowly without the gaps of over 5 eV, but those between two metals on one substrate didn't: they were 0.44 eV off against 0.38, though 70% of those measured at 0.2 eV or more had the right sign. The works were compared with those of 62 pairs, mostly from liquid drops on ceramics or glass and then raised by 28% (the median by which the solid metals' calculated surface energies exceed their liquids' measured surface tensions), and were 0.76 J/m² too high on average, most of all on nitrides, SiC and diamond, and their differences were worse than predicting none (1.04 against 0.54 J/m²). The dipole is unchecked. Where two metals' barriers were calculated to differ by 0.65 eV or more, the measured difference was typically a third of that, so a ranking of metals is the calculation's, and may not hold in real contacts. The 25 electron barriers that were calculated at 0.6 eV or less, with 1.5 eV or more for holes, were 0.5 eV too low on average. About a fifth of the library was added after this comparison: most of its magnets, ordered alloys and semimetals, every crystal of over 24 atoms, and those with Pr, Nd or a noble gas. Eleven electron barriers with those metals, seven of them Cr's, were then 0.77 eV off, or 0.43 without Cr on BN, which was 2.2 eV too low. Three more were stopped unfinished.", "properties": {"electron barrier": {"bar": "missed, with an error in a change of substrate of 0.63 eV, against a bar of 0.40 and 1.31 for predicting no change", "least_change_taken_as_resolved": "0.65 eV"}, "hole barrier": {"bar": "missed, with an error in a change of substrate of 0.80 eV, against a bar of 0.40 and 1.71 for predicting no change", "least_change_taken_as_resolved": "0.8 eV"}}, "failed": {"a barrier's change between two metals on one substrate": "an error of 0.44 eV, against a bar of 0.40 and 0.38 for predicting no change", "work of separation": "an error in a change of 1.04 J/m², against a bar of 0.45 and 0.54 for predicting no change"}}, "known_limit": "Against measurements of liquid metals on crystals with a gap, this method's works of separation did worse than predicting no change. They are those of ideal, clean faces, and can be many times the measured ones, above all on diamond, SiC and nitrides. Our DFT code often warns that a k-mesh, which is shifted off Γ, lacks the crystal's symmetry. For 107 bulk crystals with that warning, the HSE06 gaps were within 0.1 eV of VASP's. Its effect on the slabs is untested.", "warnings": ["This is the B form of Ta₂O₅, which is made under pressure, and not the form of usual films.", "Nothing tests how far the two crystals would react in time, or whether this interface could be grown. Other faces, endings or oxygen contents can give very different values."], "caution": "Some of these results are doubtful; see the notes after them.", "substrate": {"formula": "Ta2O5", "space_group": "C2/c", "lattice_lengths_A": [12.798, 4.838, 5.511], "face": "(110)", "cells_in_the_ending": 1, "outer_planes_before_relaxing": "TaO₂, O₂ at 1.0 Å, TaO at 1.4 Å, TaO at 2.2 Å", "on_the_relaxed_bare_face": "each element's outermost atom lies at a depth of 0.0 Å for O and 0.6 Å for Ta", "hse06_gap_eV": 4.69, "r2scan_rvv10_gap_without_spin_orbit_coupling_eV": 3.68, "spin_orbit_coupling_included": true, "bare_ionisation_energy_eV": 7.62, "bare_electron_affinity_eV": 2.94}, "film": {"formula": "ScPt", "space_group": "Pm-3m", "lattice_lengths_A": [3.282, 3.282, 3.282], "face": "(110)", "cells_in_the_ending": 1, "outer_planes_before_relaxing": "ScPt, ScPt at 2.3 Å", "on_the_relaxed_bare_face": "each element's outermost atom lies at a depth of 0.0 Å for Sc and 0.3 Å for Pt", "note": "The lattice lengths are the unstrained crystal's, and the bare levels the strained film's.", "bare_work_function_eV": 3.71}, "fit": "5 cells of ScPt(110) on 2 of Ta₂O₅(110), with [1-1-1] along [001], in 73.3 Å² and 162 atoms; the film is strained by +0.4% and −4.1% in the plane and +2.2% along its normal", "values": {"electron_barrier_eV": 0.55, "hole_barrier_eV": 4.14, "work_of_separation_J_per_m2": 1.77, "shortest_distance_across_A": 2.09, "interface_dipole_eV": 0.22}, "standard_errors": {}, "definitions": {"electron_barrier_eV": "The substrate's conduction edge less the Fermi level.", "hole_barrier_eV": "The Fermi level less the substrate's valence edge.", "work_of_separation_J_per_m2": "The energy to part the interface into two relaxed slabs, with the film still strained.", "shortest_distance_across_A": "The shortest distance between an atom of the substrate and one of the film.", "interface_dipole_eV": "How far joining raises the film's levels against the substrate's, from where a common vacuum level puts them."}, "search": ["the learned potential PET-MAD, with D3's dispersion, relaxed 32 placings, and has a work of separation of 1.86 J/m² for this one", "Ta₂O₅ ends, before relaxing and in one cell of its face, in TaO₂, O₂ at 1.0 Å, TaO at 1.4 Å, TaO at 2.2 Å", "ScPt ends, before relaxing and in one cell of its face, in ScPt, ScPt at 2.3 Å"], "other_endings": [], "bonding": "shortest distance across 2.09 Å (Sc–O, the film's atom first); contacts within 1.17 times their covalent radii and 0.7 Å of both atoms' shortest: Sc–O 8.2 per nm² at 2.09–2.25 Å, Pt–Ta 2.7 per nm² at 2.49–3.07 Å", "structure": {"cell_A": [[5.511, 0.0, 0.0], [2.341, 13.31, 0.0], [0.0, 0.0, 43.2]], "symbols": "O Ta O O O Ta O O Ta O O O Ta O O Ta O O O Ta O O Ta O O O Ta O O Ta O O O Ta O O Ta O O O Ta O O Ta O O O Ta O O Ta O O O Ta O O Ta O O O Ta O O Ta O O O Ta O O Ta O O O Ta O O Ta O O O Ta O O Ta O O O Ta O O Ta O O O Ta O O Ta O O O Ta O O Ta O O O Ta O Sc Pt Sc Pt Sc Pt Sc Pt Sc Pt Sc Pt Sc Pt Sc Pt Sc Pt Sc Pt Sc Pt Sc Pt Sc Pt Sc Pt Sc Pt Sc Pt Sc Pt Sc Pt Sc Pt Sc Pt Sc Pt Sc Pt Sc Pt Sc Pt Sc Pt", "substrate_atoms": 112, "positions_from_the_learned_potential_A": [[6.58, 6.51, 7.21], [2.14, 1.62, 7.86], [2.09, 3.45, 7.35], [5.14, 3.93, 8.27], [0.43, 1.41, 8.37], [1.29, 5.0, 8.46], [3.34, 1.76, 9.22], [2.85, 5.63, 9.3], [4.98, 2.69, 9.69], [5.65, 5.96, 9.78], [1.29, 3.52, 10.12], [4.01, 3.86, 10.85], [4.09, 6.01, 10.83], [5.4, 1.19, 10.93], [2.56, 1.56, 11.85], [2.2, 3.44, 11.89], [2.3, 5.55, 11.95], [5.05, 5.79, 12.63], [0.66, 3.41, 12.89], [2.91, 0.2, 13.11], [3.41, 3.61, 13.4], [4.44, 0.91, 13.86], [4.94, 4.32, 14.15], [1.68, 1.1, 14.37], [1.22, 5.38, 14.63], [3.98, 5.64, 15.28], [5.66, 1.09, 15.41], [5.3, 2.97, 15.46], [2.55, 3.3, 16.31], [2.19, 5.18, 16.36], [3.88, 0.64, 16.49], [1.12, 0.89, 17.13], [6.17, 5.17, 17.39], [2.91, 1.96, 17.62], [3.41, 5.37, 17.9], [4.44, 2.66, 18.37], [4.94, 6.08, 18.66], [1.68, 2.86, 18.88], [2.81, 0.49, 19.14], [5.52, 0.75, 19.83], [5.65, 2.87, 19.85], [5.28, 4.72, 19.97], [2.42, 5.04, 21.1], [3.77, 0.16, 20.82], [3.83, 2.47, 21.03], [1.05, 2.75, 21.73], [2.18, 0.25, 21.91], [2.89, 3.54, 22.22], [4.91, 0.53, 22.37], [4.32, 4.55, 22.92], [0.97, 1.16, 23.09], [1.87, 4.58, 24.26], [2.72, 2.17, 23.71], [5.45, 2.47, 24.24], [5.54, 4.48, 24.36], [5.37, 6.56, 24.48], [4.99, 13.17, 7.21], [6.07, 8.28, 7.86], [6.02, 10.1, 7.35], [3.56, 10.58, 8.27], [4.36, 8.06, 8.37], [5.22, 11.66, 8.46], [1.75, 8.42, 9.22], [6.78, 12.28, 9.3], [3.4, 9.35, 9.69], [4.06, 12.61, 9.78], [5.22, 10.18, 10.12], [2.43, 10.51, 10.85], [2.5, 12.66, 10.83], [3.81, 7.84, 10.93], [6.49, 8.22, 11.85], [6.12, 10.09, 11.89], [6.23, 12.2, 11.95], [3.46, 12.44, 12.63], [4.58, 10.07, 12.89], [1.32, 6.85, 13.11], [1.83, 10.27, 13.4], [2.85, 7.56, 13.86], [3.36, 10.97, 14.15], [5.61, 7.76, 14.37], [5.15, 12.04, 14.63], [2.39, 12.29, 15.28], [4.08, 7.75, 15.41], [3.72, 9.63, 15.46], [6.47, 9.96, 16.31], [6.11, 11.84, 16.36], [2.29, 7.29, 16.49], [5.05, 7.55, 17.13], [4.58, 11.83, 17.39], [6.83, 8.61, 17.62], [7.34, 12.02, 17.9], [2.85, 9.32, 18.37], [3.36, 12.73, 18.66], [5.61, 9.52, 18.88], [6.73, 7.14, 19.14], [3.96, 7.37, 19.84], [4.07, 9.52, 19.86], [3.71, 11.39, 19.96], [6.42, 11.68, 20.79], [2.21, 6.92, 20.88], [2.28, 9.04, 20.93], [5.01, 9.4, 21.65], [6.13, 6.94, 21.88], [6.91, 10.25, 22.15], [3.39, 7.28, 22.46], [3.01, 11.08, 22.69], [5.02, 7.93, 23.1], [5.95, 11.57, 23.41], [6.7, 8.97, 23.49], [4.3, 9.43, 24.46], [4.28, 11.33, 24.05], [3.3, 13.06, 24.46], [2.3, 4.51, 35.99], [3.32, 7.18, 35.72], [4.19, 5.85, 33.58], [1.43, 5.85, 33.64], [2.31, 4.52, 31.25], [3.33, 7.18, 31.25], [4.04, 5.81, 28.95], [1.21, 5.74, 28.83], [2.34, 4.55, 26.39], [3.04, 7.17, 26.94], [6.08, 7.18, 35.99], [7.09, 9.84, 35.72], [2.45, 8.51, 33.58], [5.21, 8.51, 33.64], [6.08, 7.18, 31.25], [7.1, 9.84, 31.25], [2.27, 8.5, 28.97], [5.03, 8.47, 28.91], [5.79, 7.04, 26.42], [6.91, 9.81, 26.82], [4.34, 9.84, 35.99], [5.36, 12.5, 35.72], [6.23, 11.17, 33.58], [3.47, 11.17, 33.64], [4.35, 9.84, 31.25], [5.37, 12.51, 31.25], [6.19, 11.16, 28.9], [3.46, 11.19, 28.9], [4.12, 9.72, 26.52], [5.44, 12.44, 26.65], [2.6, 12.5, 35.99], [1.28, 1.85, 35.72], [2.15, 0.52, 33.58], [4.9, 0.52, 33.64], [2.61, 12.51, 31.25], [1.29, 1.86, 31.25], [2.23, 0.54, 28.82], [4.94, 0.41, 28.89], [2.66, 12.56, 26.43], [1.23, 1.88, 26.85], [4.04, 1.85, 35.99], [5.05, 4.52, 35.72], [5.92, 3.18, 33.58], [3.17, 3.18, 33.64], [4.04, 1.86, 31.25], [5.06, 4.52, 31.25], [5.94, 3.1, 28.99], [3.21, 3.19, 28.92], [3.82, 1.83, 25.52], [4.94, 4.27, 26.81]], "relaxed_positions_A": [[6.58, 6.51, 7.21], [2.14, 1.62, 7.86], [2.09, 3.45, 7.35], [5.14, 3.93, 8.27], [0.43, 1.41, 8.37], [1.29, 5.0, 8.46], [3.34, 1.76, 9.22], [2.85, 5.63, 9.3], [4.98, 2.69, 9.69], [5.65, 5.96, 9.78], [1.29, 3.52, 10.12], [4.01, 3.86, 10.85], [4.09, 6.01, 10.83], [5.4, 1.19, 10.93], [2.56, 1.56, 11.85], [2.2, 3.44, 11.89], [2.3, 5.55, 11.95], [5.05, 5.79, 12.63], [0.66, 3.41, 12.89], [2.91, 0.2, 13.11], [3.41, 3.61, 13.4], [4.44, 0.91, 13.86], [4.94, 4.32, 14.15], [1.68, 1.1, 14.37], [1.22, 5.38, 14.63], [3.98, 5.64, 15.28], [5.66, 1.09, 15.41], [5.3, 2.97, 15.46], [2.55, 3.3, 16.31], [2.19, 5.18, 16.36], [3.88, 0.64, 16.49], [1.12, 0.89, 17.13], [6.17, 5.17, 17.39], [2.91, 1.96, 17.62], [3.41, 5.37, 17.9], [4.44, 2.66, 18.37], [4.94, 6.08, 18.66], [1.68, 2.86, 18.88], [2.81, 0.49, 19.14], [5.54, 0.75, 19.79], [5.66, 2.85, 19.9], [5.28, 4.72, 19.95], [2.41, 5.04, 21.11], [3.76, 0.18, 20.86], [3.85, 2.47, 21.04], [1.07, 2.73, 21.7], [2.19, 0.24, 21.91], [2.9, 3.55, 22.27], [4.96, 0.49, 22.34], [4.33, 4.57, 22.89], [0.97, 1.17, 23.15], [1.89, 4.52, 24.21], [2.72, 2.14, 23.69], [5.44, 2.47, 24.18], [5.56, 4.49, 24.34], [5.45, 6.56, 24.46], [4.99, 13.17, 7.21], [6.07, 8.28, 7.86], [6.02, 10.1, 7.35], [3.56, 10.58, 8.27], [4.36, 8.06, 8.37], [5.22, 11.66, 8.46], [1.75, 8.42, 9.22], [6.78, 12.28, 9.3], [3.4, 9.35, 9.69], [4.06, 12.61, 9.78], [5.22, 10.18, 10.12], [2.43, 10.51, 10.85], [2.5, 12.66, 10.83], [3.81, 7.84, 10.93], [6.49, 8.22, 11.85], [6.12, 10.09, 11.89], [6.23, 12.2, 11.95], [3.46, 12.44, 12.63], [4.58, 10.07, 12.89], [1.32, 6.85, 13.11], [1.83, 10.27, 13.4], [2.85, 7.56, 13.86], [3.36, 10.97, 14.15], [5.61, 7.76, 14.37], [5.15, 12.04, 14.63], [2.39, 12.29, 15.28], [4.08, 7.75, 15.41], [3.72, 9.63, 15.46], [6.47, 9.96, 16.31], [6.11, 11.84, 16.36], [2.29, 7.29, 16.49], [5.05, 7.55, 17.13], [4.58, 11.83, 17.39], [6.83, 8.61, 17.62], [7.34, 12.02, 17.9], [2.85, 9.32, 18.37], [3.36, 12.73, 18.66], [5.61, 9.52, 18.88], [6.73, 7.14, 19.14], [3.97, 7.37, 19.81], [4.07, 9.51, 19.9], [3.71, 11.39, 19.94], [6.41, 11.68, 20.78], [2.21, 6.91, 20.92], [2.29, 9.05, 20.92], [5.0, 9.41, 21.64], [6.12, 6.97, 21.86], [6.91, 10.27, 22.15], [3.4, 7.27, 22.45], [3.01, 11.08, 22.66], [5.02, 7.93, 23.15], [5.99, 11.53, 23.44], [6.72, 8.95, 23.46], [4.33, 9.41, 24.42], [4.28, 11.32, 24.03], [3.34, 13.05, 24.46], [2.38, 4.53, 35.98], [3.4, 7.2, 35.72], [4.27, 5.87, 33.58], [1.51, 5.87, 33.64], [2.39, 4.54, 31.25], [3.41, 7.2, 31.25], [4.11, 5.84, 28.94], [1.27, 5.73, 28.8], [2.37, 4.52, 26.39], [3.16, 7.14, 26.87], [6.16, 7.2, 35.98], [7.17, 9.86, 35.72], [2.53, 8.53, 33.58], [5.29, 8.53, 33.64], [6.17, 7.2, 31.25], [7.18, 9.86, 31.25], [2.36, 8.48, 28.93], [5.13, 8.48, 28.93], [5.91, 7.07, 26.44], [6.97, 9.79, 26.78], [4.42, 9.86, 35.98], [5.44, 12.52, 35.72], [6.31, 11.19, 33.58], [3.55, 11.19, 33.64], [4.43, 9.86, 31.25], [5.45, 12.53, 31.25], [6.27, 11.16, 28.87], [3.54, 11.19, 28.9], [4.17, 9.7, 26.51], [5.5, 12.43, 26.62], [2.68, 12.52, 35.98], [1.36, 1.87, 35.72], [2.23, 0.54, 33.58], [4.99, 0.54, 33.64], [2.69, 12.53, 31.25], [1.37, 1.88, 31.25], [2.29, 0.55, 28.78], [4.99, 0.42, 28.93], [2.7, 12.56, 26.44], [1.27, 1.9, 26.79], [4.12, 1.87, 35.98], [5.14, 4.54, 35.72], [6.01, 3.2, 33.58], [3.25, 3.2, 33.64], [4.13, 1.88, 31.25], [5.15, 4.54, 31.25], [5.96, 3.1, 28.94], [3.23, 3.21, 28.93], [3.87, 1.82, 25.6], [4.98, 4.32, 26.76]], "largest_force_eV_per_A": 0.059}, "notes_on_the_results": {"warnings": ["The crystals have begun to react or mix, and the values include that. These atoms have lost at least half of their shortest bonds to their own crystal, and are bonded to the other: 1 O of Ta₂O₅ (from Ta to Sc)."]}, "run_times": ["structure search with the learned potential PET-MAD and D3 (162 atoms): 404 s on 16 vCPUs (AMD EPYC).", "r²SCAN+rVV10 potentials and edges of a bulk crystal in our DFT code (14 atoms): 9 s on 16 vCPUs (Intel Xeon).", "HSE06 band edges of a bulk crystal in our DFT code (14 atoms): 10 s on 16 vCPUs (AMD EPYC).", "r²SCAN+rVV10 relaxation of a slab in our DFT code, 3 runs (50 to 162 atoms): 116 to 1,046 s each on 16 vCPUs (Intel Xeon).", "r²SCAN+rVV10 single point of a slab in our DFT code (162 atoms): 325 s on 60 vCPUs (AMD EPYC).", "r²SCAN+rVV10 single point of a slab in our DFT code, 2 runs (50 to 112 atoms): 90 to 294 s each on 16 vCPUs (Intel Xeon)."]}